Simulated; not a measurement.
{"material": "P-1 Mg₂V₂O₇(001) on Fm-3m K₂O(111)", "family": "junctions of semiconductors and insulators", "design": {"substrate": "K2O", "film": "Mg2V2O7", "fit": 1}, "method": "One abrupt interface between two stoichiometric slabs in vacuum, at 0 K, with the film strained to the substrate. Indices are on the axes of each space group's standard setting. Each crystal was relaxed beforehand in r²SCAN+rVV10 in VASP. The learned potential PET-MAD ranked its faces and endings, and with D3 chose the arrangement, and but for magnetic metals and some other magnets set the film's thinning and inner displacements and each slab's far face, which DFT holds as they are. r²SCAN+rVV10 in our DFT code (PAW, 480 eV, dipole correction) relaxed up to 6 Å on each side of the interface, and the same atoms of each slab alone, for up to three pairs of endings. The values are those of the pair with the highest work of separation less the cost of its two cuts, which is the potential's less what the bare slabs gain in DFT. Band edges are those of the unstrained bulk crystals in HSE06, plus any spin–orbit shift from r²SCAN in VASP, lined up by the atoms' potentials in each slab's middle, and followed to the interface along any field there.", "check_against_measurements": {"summary": "The valence offsets were compared with published measurements on 103 pairs, whatever face was measured, and the conduction offsets on 40, many of them derived from measured gaps. They were 0.91 and 0.93 eV off (root mean square). Half of the valence offsets were within 0.38 eV, but 19 missed by over 1 eV, and the worst by 3.9 eV. Sorted afterwards, those with a face that is said to be made neutral by a partly filled plane, or with a warning of a field, did no better than predicting no change, and those with a gap of over 6 eV were about 1.2 eV off. The work and the dipole are unchecked. About a fifth of the library was added after this comparison: most of its magnets, ordered alloys and semimetals, every crystal of over 24 atoms, and those with Pr, Nd or a noble gas.", "properties": {"valence offset": {"bar": "missed, with a mean error in a change of 0.92 eV, against a bar of 0.35 and 1.76 for predicting no change", "least_change_taken_as_resolved": "0.95 eV"}, "conduction offset": {"bar": "missed, with a mean error in a change of 0.70 eV, against a bar of 0.35 and 1.42 for predicting no change", "least_change_taken_as_resolved": "0.95 eV"}}}, "known_limit": "Our DFT code often warns that a k-mesh, which is shifted off Γ, lacks the crystal's symmetry. For 107 bulk crystals with that warning, the HSE06 gaps were within 0.1 eV of VASP's. Its effect on the slabs is untested.", "warnings": ["Nothing tests how far the two crystals would react in time, or whether this interface could be grown. Other faces, endings or oxygen contents can give very different values."], "caution": "Some of these results are doubtful; see the notes after them.", "substrate": {"formula": "K2O", "space_group": "Fm-3m", "lattice_lengths_A": [6.331, 6.331, 6.331], "face": "(111)", "cells_in_the_ending": 1, "outer_planes_before_relaxing": "K, O at 0.9 Å, K at 1.8 Å", "on_the_relaxed_bare_face": "each element's outermost atom lies at a depth of 0.0 Å for K and 1.0 Å for O", "hse06_gap_eV": 3.22, "r2scan_rvv10_gap_without_spin_orbit_coupling_eV": 2.21, "spin_orbit_coupling_included": false, "bare_ionisation_energy_eV": 2.76, "bare_electron_affinity_eV": -0.46}, "film": {"formula": "Mg2V2O7", "space_group": "P-1", "lattice_lengths_A": [4.923, 5.367, 10.513], "face": "(001)", "cells_in_the_ending": 1, "outer_planes_before_relaxing": "O₂, Mg at 0.4 Å, V at 0.9 Å, O₂ at 1.8 Å", "on_the_relaxed_bare_face": "each element's outermost atom lies at a depth of 0.0 Å for O, 0.6 Å for Mg and 1.0 Å for V", "note": "The lattice lengths are the unstrained crystal's, and the bare levels the strained film's.", "hse06_gap_eV": 4.22, "r2scan_rvv10_gap_without_spin_orbit_coupling_eV": 3.02, "spin_orbit_coupling_included": false, "bare_ionisation_energy_eV": 8.2, "bare_electron_affinity_eV": 3.98}, "fit": "4 cells of Mg₂V₂O₇(001) on 6 of K₂O(111), with [1-10] along [1-21], in 104.2 Å² and 266 atoms; the film is strained by +4.3% and −4.5% in the plane and −0.3% along its normal", "values": {"valence_offset_eV": -2.92, "conduction_offset_eV": -1.92, "work_of_separation_J_per_m2": 0.78, "shortest_distance_across_A": 1.93, "interface_dipole_eV": 2.51, "alignment": "staggered (type II), with the lower conduction edge in Mg₂V₂O₇ and the higher valence edge in K₂O"}, "standard_errors": {}, "definitions": {"valence_offset_eV": "The film's valence edge less the substrate's.", "conduction_offset_eV": "The film's conduction edge less the substrate's.", "work_of_separation_J_per_m2": "The energy to part the interface into two relaxed slabs, with the film still strained.", "shortest_distance_across_A": "The shortest distance between an atom of the substrate and one of the film.", "interface_dipole_eV": "How far joining raises the film's levels against the substrate's, from where a common vacuum level puts them."}, "search": ["the learned potential PET-MAD, with D3's dispersion, relaxed 32 placings, and has a work of separation of 0.99 J/m² for this one", "K₂O ends, before relaxing and in one cell of its face, in K, O at 0.9 Å, K at 1.8 Å", "Mg₂V₂O₇ ends, before relaxing and in one cell of its face, in O₂, Mg at 0.4 Å, V at 0.9 Å, O₂ at 1.8 Å"], "other_endings": [], "bonding": "shortest distance across 1.93 Å (Mg–O, the film's atom first); contacts within 1.17 times their covalent radii and 0.7 Å of both atoms' shortest: Mg–O 1.9 per nm² at 1.93–1.94 Å, O–K 17.3 per nm² at 2.63–3.07 Å, V–K 2.9 per nm² at 3.27–3.56 Å, Mg–K 1.9 per nm² at 3.48–3.49 Å", "structure": {"cell_A": [[0.0, 7.754, 0.0], [-13.431, 0.0, 0.0], [0.0, 0.0, 51.2]], "symbols": "K O K K O K K O K K O K K O K K O K K O K K O K K O K K O K K O K K O K K O K K O K K O K K O K K O K K O K K O K K O K K O K K O K K O K K O K K O K K O K K O K K O K K O K K O K O O Mg V O O O V Mg O O O O Mg V O O O V Mg O O O O Mg V O O O V Mg O O O O Mg V O O O V Mg O O O O Mg V O O O V Mg O O O O Mg V O O O V Mg O O O O Mg V O O O V Mg O O O O Mg V O O O V Mg O O O O Mg V O O O V Mg O O O O Mg V O O O V Mg O O O O Mg V O O O V Mg O O O O Mg V O O O V Mg O O O O Mg V O O O V Mg O O O O Mg V O O O V Mg O O O O Mg V O O O V Mg O O O O Mg V O O O V Mg O O", "substrate_atoms": 90, "positions_from_the_learned_potential_A": [[-6.71, 1.28, 6.6], [-8.95, 2.58, 7.64], [-8.95, 7.75, 8.55], [-8.96, 2.58, 10.38], [-8.95, 7.75, 11.29], [-6.72, 1.29, 12.19], [-8.95, 0.0, 14.01], [-6.72, 1.29, 14.93], [-8.95, 2.58, 15.84], [-6.72, 1.29, 17.67], [-8.84, 2.63, 18.6], [-8.7, 7.7, 19.69], [-8.98, 2.64, 21.54], [-9.19, 0.0, 22.21], [-7.87, 1.09, 24.01], [-8.95, 5.16, 6.6], [-11.19, 6.46, 7.64], [-11.19, 3.87, 8.55], [-11.2, 6.46, 10.38], [-11.19, 3.87, 11.29], [-8.95, 5.17, 12.19], [-11.19, 3.88, 14.01], [-8.95, 5.17, 14.93], [-11.19, 6.46, 15.84], [-8.95, 5.17, 17.67], [-11.17, 6.46, 18.43], [-11.14, 3.85, 19.41], [-11.18, 6.51, 21.12], [-11.23, 3.9, 21.97], [-9.46, 5.15, 23.56], [-2.24, 1.28, 6.6], [-4.48, 2.58, 7.64], [-4.47, 7.75, 8.55], [-4.48, 2.58, 10.38], [-4.47, 7.75, 11.29], [-2.24, 1.29, 12.19], [-4.48, 0.0, 14.01], [-2.24, 1.29, 14.93], [-4.48, 2.58, 15.84], [-2.24, 1.29, 17.67], [-4.56, 2.55, 18.52], [-4.58, 0.09, 19.62], [-4.62, 2.55, 22.91], [-4.04, 7.62, 23.5], [-1.73, 1.21, 23.37], [-4.48, 5.16, 6.6], [-6.72, 6.46, 7.64], [-6.71, 3.87, 8.55], [-6.72, 6.46, 10.38], [-6.71, 3.87, 11.29], [-4.48, 5.17, 12.19], [-6.72, 3.88, 14.01], [-4.48, 5.17, 14.93], [-6.72, 6.46, 15.84], [-4.48, 5.17, 17.67], [-6.63, 6.43, 18.54], [-6.62, 3.93, 19.57], [-6.25, 6.16, 22.79], [-7.13, 3.72, 23.5], [-2.96, 5.17, 24.24], [-11.19, 1.28, 6.6], [-13.43, 2.58, 7.64], [-13.43, 7.75, 8.55], [-0.0, 2.58, 10.38], [-13.43, 7.75, 11.29], [-11.19, 1.29, 12.19], [-0.0, 0.0, 14.01], [-11.19, 1.29, 14.93], [0.0, 2.58, 15.84], [-11.19, 1.29, 17.67], [-0.02, 2.6, 18.45], [-0.04, 7.75, 19.37], [-0.03, 2.67, 21.16], [-13.41, 7.75, 21.88], [-11.47, 1.36, 23.19], [-13.43, 5.16, 6.6], [-2.24, 6.46, 7.64], [-2.24, 3.87, 8.55], [-2.24, 6.46, 10.38], [-2.24, 3.87, 11.29], [-0.0, 5.17, 12.19], [-2.24, 3.88, 14.01], [0.0, 5.17, 14.93], [-2.24, 6.46, 15.84], [0.0, 5.17, 17.67], [-2.36, 6.5, 18.59], [-2.48, 3.8, 19.65], [-2.21, 6.45, 21.42], [-2.12, 3.92, 22.2], [-13.08, 5.27, 23.23], [-7.13, 6.18, 44.6], [-4.33, 6.09, 44.35], [-9.07, 5.95, 44.03], [-5.79, 6.52, 43.65], [-5.71, 0.38, 43.07], [-8.79, 7.22, 42.62], [-6.08, 5.85, 41.98], [-5.76, 4.23, 41.3], [-5.8, 7.65, 40.85], [-7.15, 3.55, 40.55], [-7.68, 0.44, 40.38], [-8.77, 5.44, 39.56], [-6.0, 6.16, 39.31], [-3.96, 5.93, 39.1], [-7.41, 5.54, 38.55], [-7.15, 3.9, 37.85], [-7.8, 6.48, 37.25], [-7.21, 1.5, 37.12], [-3.89, 6.89, 36.28], [-7.31, 7.73, 35.82], [-5.39, 7.19, 35.62], [-6.0, 3.89, 35.33], [-7.05, 1.67, 34.58], [-7.66, 6.11, 34.29], [-5.74, 5.58, 34.09], [-9.16, 6.42, 33.63], [-5.85, 4.05, 32.79], [-5.25, 6.84, 32.66], [-5.9, 1.66, 32.06], [-5.65, 0.01, 31.36], [-5.74, 3.49, 30.81], [-7.07, 7.12, 30.63], [-7.63, 4.03, 30.35], [-5.31, 5.13, 29.28], [-9.3, 5.94, 29.24], [-7.24, 5.66, 29.15], [-7.24, 1.37, 28.39], [-7.01, 7.37, 27.93], [-4.09, 6.05, 26.93], [-7.4, 5.02, 26.76], [-7.42, 6.65, 26.35], [-7.06, 3.56, 25.43], [-8.93, 7.05, 25.64], [-6.23, 7.08, 25.27], [-10.48, 2.31, 44.6], [-7.69, 2.22, 44.35], [-12.42, 2.07, 44.03], [-9.15, 2.64, 43.65], [-9.06, 4.26, 43.07], [-12.14, 3.34, 42.62], [-9.43, 1.98, 41.98], [-9.12, 0.35, 41.3], [-9.16, 3.77, 40.85], [-10.5, 7.42, 40.55], [-11.04, 4.31, 40.38], [-12.12, 1.56, 39.56], [-9.36, 2.29, 39.31], [-7.32, 2.06, 39.1], [-10.76, 1.66, 38.55], [-10.5, 0.02, 37.85], [-11.16, 2.6, 37.25], [-10.56, 5.38, 37.12], [-7.25, 3.02, 36.28], [-10.67, 3.85, 35.82], [-8.75, 3.32, 35.62], [-9.36, 0.01, 35.33], [-10.4, 5.54, 34.58], [-11.02, 2.24, 34.29], [-9.1, 1.7, 34.09], [-12.52, 2.54, 33.63], [-9.21, 0.17, 32.79], [-8.61, 2.96, 32.66], [-9.26, 5.54, 32.06], [-9.0, 3.89, 31.36], [-9.09, 7.37, 30.81], [-10.41, 3.25, 30.59], [-10.98, 0.11, 30.36], [-8.66, 1.3, 29.32], [-12.63, 1.92, 29.4], [-10.59, 1.76, 29.13], [-10.68, 5.16, 28.6], [-10.29, 3.55, 27.94], [-7.42, 2.13, 26.93], [-10.76, 1.24, 27.03], [-10.66, 2.8, 26.33], [-10.8, 7.35, 26.09], [-12.11, 3.16, 25.52], [-9.44, 2.96, 25.24], [-0.41, 6.18, 44.6], [-11.04, 6.09, 44.35], [-2.35, 5.95, 44.03], [-12.51, 6.52, 43.65], [-12.42, 0.38, 43.07], [-2.07, 7.22, 42.62], [-12.79, 5.85, 41.98], [-12.47, 4.23, 41.3], [-12.52, 7.65, 40.85], [-0.43, 3.55, 40.55], [-0.97, 0.44, 40.38], [-2.05, 5.44, 39.56], [-12.72, 6.16, 39.31], [-10.67, 5.93, 39.1], [-0.69, 5.54, 38.55], [-0.43, 3.9, 37.85], [-1.09, 6.48, 37.25], [-0.49, 1.5, 37.12], [-10.61, 6.89, 36.28], [-0.6, 7.73, 35.82], [-12.11, 7.19, 35.62], [-12.72, 3.89, 35.33], [-0.33, 1.67, 34.58], [-0.94, 6.11, 34.29], [-12.45, 5.58, 34.09], [-2.45, 6.42, 33.63], [-12.56, 4.05, 32.79], [-11.97, 6.84, 32.66], [-12.62, 1.66, 32.06], [-12.36, 0.01, 31.36], [-12.45, 3.49, 30.81], [-0.36, 7.17, 30.59], [-0.93, 4.0, 30.32], [-12.08, 5.1, 29.57], [-2.55, 5.93, 29.22], [-0.54, 5.69, 29.27], [-0.54, 1.15, 28.66], [-0.26, 7.23, 27.91], [-11.19, 5.89, 27.22], [-0.68, 5.21, 25.98], [-0.49, 6.88, 26.14], [-0.57, 3.3, 25.94], [-1.9, 7.51, 25.55], [-12.57, 7.4, 25.21], [-3.77, 2.31, 44.6], [-0.97, 2.22, 44.35], [-5.71, 2.07, 44.03], [-2.43, 2.64, 43.65], [-2.35, 4.26, 43.07], [-5.43, 3.34, 42.62], [-2.72, 1.98, 41.98], [-2.4, 0.35, 41.3], [-2.44, 3.77, 40.85], [-3.79, 7.42, 40.55], [-4.32, 4.31, 40.38], [-5.41, 1.56, 39.56], [-2.65, 2.29, 39.31], [-0.6, 2.06, 39.1], [-4.05, 1.66, 38.55], [-3.79, 0.02, 37.85], [-4.44, 2.6, 37.25], [-3.85, 5.38, 37.12], [-0.53, 3.02, 36.28], [-3.96, 3.85, 35.82], [-2.03, 3.32, 35.62], [-2.65, 0.01, 35.33], [-3.69, 5.54, 34.58], [-4.3, 2.24, 34.29], [-2.38, 1.7, 34.09], [-5.8, 2.54, 33.63], [-2.49, 0.17, 32.79], [-1.89, 2.96, 32.66], [-2.55, 5.54, 32.06], [-2.29, 3.89, 31.36], [-2.38, 7.37, 30.81], [-3.71, 3.25, 30.63], [-4.29, 0.12, 30.33], [-2.0, 1.2, 29.52], [-5.92, 2.05, 29.23], [-3.89, 1.77, 29.14], [-3.88, 5.27, 28.36], [-3.44, 3.55, 27.92], [-0.8, 2.04, 27.32], [-4.08, 1.19, 26.88], [-3.74, 2.75, 26.35], [-4.18, 7.53, 25.44], [-5.04, 3.39, 25.52], [-2.4, 2.88, 25.31]], "relaxed_positions_A": [[-6.71, 1.28, 6.6], [-8.95, 2.58, 7.64], [-8.95, 7.75, 8.55], [-8.96, 2.58, 10.38], [-8.95, 7.75, 11.29], [-6.72, 1.29, 12.19], [-8.95, 0.0, 14.01], [-6.72, 1.29, 14.93], [-8.95, 2.58, 15.84], [-6.72, 1.29, 17.67], [-8.85, 2.62, 18.65], [-8.73, 7.7, 19.66], [-8.97, 2.63, 21.5], [-9.16, -0.02, 22.24], [-7.84, 1.09, 24.0], [-8.95, 5.16, 6.6], [-11.19, 6.46, 7.64], [-11.19, 3.87, 8.55], [-11.2, 6.46, 10.38], [-11.19, 3.87, 11.29], [-8.95, 5.17, 12.19], [-11.19, 3.88, 14.01], [-8.95, 5.17, 14.93], [-11.19, 6.46, 15.84], [-8.95, 5.17, 17.67], [-11.17, 6.47, 18.47], [-11.14, 3.86, 19.4], [-11.17, 6.51, 21.12], [-11.22, 3.9, 21.97], [-9.45, 5.15, 23.52], [-2.24, 1.28, 6.6], [-4.48, 2.58, 7.64], [-4.47, 7.75, 8.55], [-4.48, 2.58, 10.38], [-4.47, 7.75, 11.29], [-2.24, 1.29, 12.19], [-4.48, 0.0, 14.01], [-2.24, 1.29, 14.93], [-4.48, 2.58, 15.84], [-2.24, 1.29, 17.67], [-4.55, 2.55, 18.54], [-4.58, 0.08, 19.57], [-4.62, 2.56, 22.92], [-4.07, 7.65, 23.54], [-1.74, 1.22, 23.34], [-4.48, 5.16, 6.6], [-6.72, 6.46, 7.64], [-6.71, 3.87, 8.55], [-6.72, 6.46, 10.38], [-6.71, 3.87, 11.29], [-4.48, 5.17, 12.19], [-6.72, 3.88, 14.01], [-4.48, 5.17, 14.93], [-6.72, 6.46, 15.84], [-4.48, 5.17, 17.67], [-6.63, 6.43, 18.55], [-6.62, 3.93, 19.56], [-6.3, 6.19, 22.78], [-7.12, 3.73, 23.55], [-2.98, 5.18, 24.22], [-11.19, 1.28, 6.6], [-13.43, 2.58, 7.64], [-13.43, 7.75, 8.55], [-0.0, 2.58, 10.38], [-13.43, 7.75, 11.29], [-11.19, 1.29, 12.19], [0.0, 0.0, 14.01], [-11.19, 1.29, 14.93], [0.0, 2.58, 15.84], [-11.19, 1.29, 17.67], [-0.02, 2.6, 18.48], [-0.03, 7.75, 19.36], [-0.02, 2.67, 21.14], [-13.4, 7.74, 21.89], [-11.46, 1.37, 23.16], [-13.43, 5.16, 6.6], [-2.24, 6.46, 7.64], [-2.24, 3.87, 8.55], [-2.24, 6.46, 10.38], [-2.24, 3.87, 11.29], [0.0, 5.17, 12.19], [-2.24, 3.88, 14.01], [0.0, 5.17, 14.93], [-2.24, 6.46, 15.84], [0.0, 5.17, 17.67], [-2.35, 6.5, 18.63], [-2.46, 3.8, 19.63], [-2.22, 6.46, 21.38], [-2.08, 3.92, 22.24], [-13.11, 5.29, 23.19], [-7.12, 6.18, 44.6], [-4.32, 6.09, 44.35], [-9.06, 5.94, 44.02], [-5.79, 6.52, 43.64], [-5.7, 0.37, 43.06], [-8.78, 7.21, 42.62], [-6.07, 5.85, 41.98], [-5.75, 4.22, 41.3], [-5.8, 7.65, 40.85], [-7.14, 3.54, 40.55], [-7.68, 0.43, 40.37], [-8.76, 5.43, 39.56], [-6.0, 6.16, 39.31], [-3.95, 5.93, 39.1], [-7.4, 5.54, 38.54], [-7.14, 3.89, 37.84], [-7.8, 6.47, 37.25], [-7.2, 1.5, 37.12], [-3.89, 6.89, 36.28], [-7.31, 7.72, 35.82], [-5.39, 7.19, 35.62], [-6.0, 3.88, 35.33], [-7.04, 1.66, 34.58], [-7.66, 6.11, 34.29], [-5.73, 5.57, 34.09], [-9.16, 6.41, 33.63], [-5.84, 4.04, 32.79], [-5.25, 6.83, 32.66], [-5.9, 1.66, 32.06], [-5.64, 0.01, 31.36], [-5.73, 3.49, 30.81], [-7.06, 7.11, 30.63], [-7.62, 4.03, 30.35], [-5.32, 5.13, 29.29], [-9.3, 5.93, 29.26], [-7.24, 5.64, 29.13], [-7.25, 1.37, 28.41], [-7.0, 7.39, 27.95], [-4.09, 6.05, 26.95], [-7.4, 5.01, 26.84], [-7.42, 6.64, 26.38], [-7.07, 3.58, 25.47], [-8.92, 7.03, 25.67], [-6.23, 7.03, 25.29], [-10.48, 2.3, 44.6], [-7.68, 2.21, 44.35], [-12.42, 2.06, 44.02], [-9.14, 2.64, 43.64], [-9.06, 4.25, 43.06], [-12.14, 3.34, 42.62], [-9.43, 1.97, 41.98], [-9.11, 0.35, 41.3], [-9.16, 3.77, 40.85], [-10.5, 7.42, 40.55], [-11.04, 4.31, 40.37], [-12.12, 1.55, 39.56], [-9.36, 2.28, 39.31], [-7.31, 2.05, 39.1], [-10.76, 1.66, 38.54], [-10.5, 0.01, 37.84], [-11.16, 2.59, 37.25], [-10.56, 5.38, 37.12], [-7.24, 3.01, 36.28], [-10.67, 3.85, 35.82], [-8.75, 3.31, 35.62], [-9.36, 0.0, 35.33], [-10.4, 5.54, 34.58], [-11.01, 2.23, 34.29], [-9.09, 1.7, 34.09], [-12.51, 2.53, 33.63], [-9.2, 0.17, 32.79], [-8.6, 2.96, 32.66], [-9.26, 5.53, 32.06], [-9.0, 3.89, 31.36], [-9.09, 7.36, 30.81], [-10.4, 3.26, 30.59], [-10.97, 0.11, 30.35], [-8.67, 1.3, 29.34], [-12.63, 1.92, 29.41], [-10.6, 1.76, 29.11], [-10.69, 5.16, 28.61], [-10.32, 3.56, 27.93], [-7.44, 2.13, 26.96], [-10.78, 1.23, 27.05], [-10.68, 2.79, 26.33], [-10.8, 7.35, 26.08], [-12.12, 3.13, 25.5], [-9.45, 2.92, 25.24], [-0.41, 6.18, 44.6], [-11.04, 6.09, 44.35], [-2.35, 5.94, 44.02], [-12.5, 6.52, 43.64], [-12.42, 0.37, 43.06], [-2.07, 7.21, 42.62], [-12.79, 5.85, 41.98], [-12.47, 4.22, 41.3], [-12.51, 7.65, 40.85], [-0.43, 3.54, 40.55], [-0.96, 0.43, 40.37], [-2.05, 5.43, 39.56], [-12.72, 6.16, 39.31], [-10.67, 5.93, 39.1], [-0.69, 5.54, 38.54], [-0.42, 3.89, 37.84], [-1.08, 6.47, 37.25], [-0.49, 1.5, 37.12], [-10.6, 6.89, 36.28], [-0.59, 7.72, 35.82], [-12.1, 7.19, 35.62], [-12.72, 3.88, 35.33], [-0.33, 1.66, 34.58], [-0.94, 6.11, 34.29], [-12.45, 5.57, 34.09], [-2.44, 6.41, 33.63], [-12.56, 4.04, 32.79], [-11.96, 6.83, 32.66], [-12.62, 1.66, 32.06], [-12.36, 0.01, 31.36], [-12.45, 3.49, 30.81], [-0.36, 7.17, 30.6], [-0.92, 3.99, 30.32], [-12.09, 5.1, 29.58], [-2.55, 5.93, 29.24], [-0.53, 5.69, 29.25], [-0.55, 1.17, 28.66], [-0.27, 7.26, 27.92], [-11.19, 5.92, 27.24], [-0.7, 5.2, 26.06], [-0.49, 6.88, 26.15], [-0.58, 3.31, 25.91], [-1.9, 7.51, 25.55], [-12.58, 7.38, 25.21], [-3.76, 2.3, 44.6], [-0.97, 2.21, 44.35], [-5.7, 2.06, 44.02], [-2.43, 2.64, 43.64], [-2.34, 4.25, 43.06], [-5.42, 3.34, 42.62], [-2.71, 1.97, 41.98], [-2.4, 0.35, 41.3], [-2.44, 3.77, 40.85], [-3.78, 7.42, 40.55], [-4.32, 4.31, 40.37], [-5.4, 1.55, 39.56], [-2.64, 2.28, 39.31], [-0.6, 2.05, 39.1], [-4.04, 1.66, 38.54], [-3.78, 0.01, 37.84], [-4.44, 2.59, 37.25], [-3.84, 5.38, 37.12], [-0.53, 3.01, 36.28], [-3.95, 3.85, 35.82], [-2.03, 3.31, 35.62], [-2.64, 0.0, 35.33], [-3.68, 5.54, 34.58], [-4.3, 2.23, 34.29], [-2.38, 1.7, 34.09], [-5.8, 2.53, 33.63], [-2.48, 0.17, 32.79], [-1.89, 2.96, 32.66], [-2.54, 5.53, 32.06], [-2.28, 3.89, 31.36], [-2.37, 7.36, 30.81], [-3.7, 3.25, 30.63], [-4.29, 0.11, 30.33], [-2.0, 1.21, 29.54], [-5.91, 2.05, 29.25], [-3.89, 1.76, 29.13], [-3.88, 5.26, 28.38], [-3.42, 3.56, 27.93], [-0.81, 2.08, 27.34], [-4.07, 1.18, 26.93], [-3.73, 2.74, 26.37], [-4.18, 7.53, 25.47], [-5.04, 3.37, 25.56], [-2.41, 2.86, 25.31]], "largest_force_eV_per_A": 0.018}, "notes_on_the_results": {"warnings": ["Alone, the slab of K₂O has states deep in its gap, as a face that isn't fully reconstructed does. Its bare levels, the dipole and the work may therefore be far from a real surface's, and so may the line-up where the crystals hardly bond.", "The joined cell has rearranged, moving an atom of K in K₂O by 1.8 Å, and another search could end elsewhere."]}, "run_times": ["structure search with the learned potential PET-MAD and D3 (266 atoms): 1,061 s on 16 vCPUs (AMD EPYC).", "r²SCAN+rVV10 potentials and edges of a bulk crystal in our DFT code, 2 runs (3 to 22 atoms): 8 s each on 16 vCPUs (AMD EPYC).", "HSE06 band edges of a bulk crystal in our DFT code, 2 runs (3 to 22 atoms): 5 to 21 s each on 16 vCPUs (AMD EPYC, Intel Xeon).", "r²SCAN+rVV10 relaxation of a slab in our DFT code, 3 runs (90 to 266 atoms): 56 to 1,518 s each on 16 vCPUs (AMD EPYC, Intel Xeon).", "r²SCAN+rVV10 single point of a slab in our DFT code, 3 runs (90 to 266 atoms): 30 to 894 s each on 16 vCPUs (AMD EPYC, Intel Xeon)."]}